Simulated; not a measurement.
{"property": "segregation of a dopant, solute or vacancy to a planar fault", "host": "InP", "host_structure": "zinc-blende", "fault": "antiphase boundary on (1 1 0)", "guest": "O on a site of P, at a charge of +1", "series": ["Guests on sites of P at the antiphase boundary on (1 1 0) in zinc-blende InP"], "definition": "A segregation energy is that of the cell with the guest at a site, less that with it at the reference, 7.3 Å from the fault's middle. A negative one means that the fault binds the guest. The two elements change places across the boundary, so that as built like atoms bond, as many of each. As the clean fault relaxed, its two sides moved 0.7 Å sideways from the ideal structure's. The cell has a uniform background of opposite charge, and no free carriers. The record is for this charge alone, which needn't be the stable one.", "method": "r²SCAN, with plane waves and PAW, in a fixed periodic cell of 192 sites, in which the faults lie 17 Å apart and the guest 11.8 Å from its images. The learned potential PET-MAD, which knows no charge, relaxed 16 starts, with the guest or its neighbours pushed off each site. r²SCAN relaxed every atom, from each ideal site and from a form off it, shaken and without symmetry. The plane waves faded out smoothly about a cutoff of 540 eV, with Gaussian smearing of 0.01 eV, and energies are taken to zero width. The k-mesh was 2×2×1, shifted off Γ. The DFT code's search for lower electronic states ran on each final structure, and included magnetic ones. HSE06 and PBEsol repeated the main sites as single points on r²SCAN's structures, at 510 and 510 eV. The structures were scaled by 0.995 for PBEsol, which brings the pure host to that functional's own volume. There is no spin–orbit coupling, and no vibration or temperature. Neighbours are listed out to 3.12 Å, or to 1.22 times the nearest one's distance if that is more.", "known_errors": "No segregation energy has been checked against a measurement. Wider or longer cells moved ten guests' energies by 0.003 eV (3%) on average, and at most by 0.019. A search with about three times the starts, and harder shakes, changed one of 32 cases drawn at random by over 0.01 eV: an interstitial H, by 0.08. None of those guests had a lone pair.", "doubts": ["Some of these results are doubtful; see the notes after them."], "segregation_energy_on_the_site_nearest_the_fault's_middle_eV": {"r2SCAN": 0.283, "HSE06": 0.059, "PBEsol": 0.276}, "agreement": "The methods agree on the sign. They span 0.224, or 109% of their mean size.", "lowest_site_near_the_fault": {"height_ang": -3.2, "segregation_energy_eV": {"r2SCAN": -0.284, "HSE06": -0.29, "PBEsol": -0.262}}, "sites": [{"height_ang": -1.0, "segregation_energy_eV": {"r2SCAN": 0.283, "HSE06": 0.059, "PBEsol": 0.276}, "r2SCAN": {"without_the_guest": {"neighbours_ang": "1 P at 2.219, 2 In at 2.594, 1 In at 2.616", "bader_charge_e": -0.66}, "neighbours_ang": "1 P at 1.666, 2 In at 2.396", "move_off_the_site_ang": 0.52, "bader_charge_e": -1.44, "gap_on_a_mesh_that_misses_the_band_edges_eV": 0.83}}, {"height_ang": -3.2, "segregation_energy_eV": {"r2SCAN": -0.284, "HSE06": -0.29, "PBEsol": -0.262}, "r2SCAN": {"without_the_guest": {"neighbours_ang": "1 In at 2.545, 3 In at 2.553", "bader_charge_e": -0.98}, "neighbours_ang": "1 In at 2.286, 1 In at 2.327, 2 In at 2.351", "move_off_the_site_ang": 0.03, "bader_charge_e": -1.26, "gap_on_a_mesh_that_misses_the_band_edges_eV": 0.66}}, {"height_ang": -5.18, "segregation_energy_eV": {"r2SCAN": 0.067}, "r2SCAN": {"without_the_guest": {"neighbours_ang": "2 In at 2.558, 1 In at 2.564, 1 In at 2.573", "bader_charge_e": -0.97}, "neighbours_ang": "1 In at 2.333, 2 In at 2.351, 1 In at 2.370", "move_off_the_site_ang": 0.05, "bader_charge_e": -1.26, "gap_on_a_mesh_that_misses_the_band_edges_eV": 0.58}}, {"height_ang": -7.35, "role": "the reference", "stands_at_eV": 0.0, "r2SCAN": {"without_the_guest": {"neighbours_ang": "1 In at 2.551, 3 In at 2.559", "bader_charge_e": -0.97}, "neighbours_ang": "1 In at 2.328, 1 In at 2.343, 2 In at 2.361", "move_off_the_site_ang": 0.02, "bader_charge_e": -1.26, "gap_on_a_mesh_that_misses_the_band_edges_eV": 0.64}}], "clean_fault_r2SCAN": {"energy_mJ_per_m2": 469, "expansion_along_the_normal_ang": 0.007, "volume_for_each_site_ang3": 25.77}, "perfect_crystal_r2SCAN": {"space_group": "F-43m (216)", "unstrained_cell_to_which_the_indices_refer": {"a_ang": 5.907, "b_ang": 5.907, "c_ang": 5.907, "alpha": 90.0, "beta": 90.0, "gamma": 90.0}, "bulk_modulus_at_fixed_shape_and_sites_GPa": 68, "unstrained_gap_eV": 1.03}, "structures_r2SCAN": {"about": "The atoms are those nearest the guest, in Å from it, with z along the fault's normal.", "cell_ang": [[0.0, 11.814, 0.0], [-12.53, 0.0, 0.0], [0.0, 0.0, 33.429]], "at_a_height_of_-1.0_ang": ["O 0.000 0.000 0.000", "P 0.000 0.934 1.379", "In -1.984 -1.295 -0.359", "In 1.983 -1.295 -0.359", "In -2.021 2.616 1.499", "In 2.022 2.616 1.499", "In 0.001 -0.403 3.621", "In -0.001 2.054 -3.032", "In -2.054 -3.205 1.644", "In 2.054 -3.205 1.644", "P 4.120 0.218 -0.456", "P -4.120 0.218 -0.456", "P -2.045 -2.555 -2.606", "P 2.043 -2.555 -2.606", "P 4.182 1.193 1.533", "P -4.182 1.193 1.533", "P -2.094 -1.860 3.783", "P 2.095 -1.860 3.783"], "at_the_reference": ["O 0.000 0.000 0.000", "In 0.000 1.342 1.902", "In 0.000 1.345 -1.918", "In 1.935 -1.352 0.056", "In -1.935 -1.352 0.057", "P 2.058 2.879 -1.966", "P -2.059 2.879 -1.966", "P 0.000 -0.030 4.055", "P 2.036 -2.891 -1.995", "P -2.037 -2.891 -1.995", "P 0.000 -0.017 -4.100", "P 2.038 -2.888 2.119", "P 2.053 2.887 2.105", "P -2.039 -2.888 2.118", "P -2.053 2.887 2.105", "P 4.130 0.006 -0.015", "P -4.130 0.006 -0.015"]}, "notes_on_the_results": {"doubts": ["The two farthest sites differ by 0.067 eV, or 24% of the largest energy near the fault, so the reference is that uncertain."]}, "run_times": ["r²SCAN relaxation of the perfect crystal, in the DFT code (2 atoms): 7 s on 8 vCPUs (AMD EPYC).", "a search of a boundary's structures on the learned potential PET-MAD (32 atoms): 33 s on 16 vCPUs (Intel Xeon).", "r²SCAN relaxation of a fault, with single points of it and of the perfect crystal, in the DFT code (32 atoms): 157 s on 16 vCPUs (AMD EPYC).", "a search of a guest's sites and forms on the learned potential PET-MAD (192 atoms): 52 s on 16 vCPUs (Intel Xeon).", "r²SCAN runs of the wide cell without a guest, in the DFT code, 2 runs (192 atoms): 44 to 101 s each on 16 vCPUs (AMD EPYC, AMD EPYC 9755).", "r²SCAN relaxation and single point of a guest at one site, in the DFT code, 8 runs (192 atoms): 755 to 3,477 s each on 16 vCPUs (AMD EPYC, Intel Xeon).", "HSE06 single points on r²SCAN's structures, in the DFT code (192 atoms): 6,263 s on 32 vCPUs (AMD EPYC 9755).", "PBEsol search for the perfect crystal's volume, in the DFT code (2 atoms): 4 s on 8 vCPUs (AMD EPYC).", "PBEsol single points on r²SCAN's structures, in the DFT code, 3 runs (192 atoms): 451 to 1,276 s each on 16 vCPUs (Intel Xeon)."]}